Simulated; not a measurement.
{"subject": "Segregation of Cl to the Σ5 (210)[001] symmetric tilt boundary of W (bcc)", "series": ["Guests at the Σ5 (210)[001] symmetric tilt boundary of W (bcc), in which the guest changes", "Cl at the grain boundaries of W (bcc), in which the boundary changes", "Cl at the Σ5 (210)[001] symmetric tilt boundary of bcc metals, in which the host changes"], "method": "Plane-wave PAW r²SCAN, at a cutoff of 360 eV, with no spin–orbit coupling, zero-point energy or entropy. The periodic cell has 146 sites and one guest for every 0.90 nm² of the boundary, 7.1 Å from its images. Its size is fixed, and its second boundary, whose atoms are held, is 13.2 Å away. The learned potential PET-MAD proposed forms at the boundary from 94 starts. r²SCAN relaxed 8 of those forms, mostly the likeliest to be lowest. The perfect crystal, in a cell of 128 sites, was searched likewise. The starts had the guest both on sites and in holes, and an atom that it replaces goes to the perfect crystal. A guest beside a vacancy wasn't tried, and a large one may lie lower there. Relaxations ran to 0.015 eV/Å, looser than the program's default, on 4 k-points with a Gaussian smearing of 0.25 eV. Each energy is a single point on 24 k-points, at a smearing of 0.15 eV, with a search for lower electronic states, extrapolated to no smearing. In those the program solves a few k-points and interpolates to the rest, which isn't its default, and the search's trials take a coarser mesh. The other cells' meshes are about as dense. The other methods are such single points on r²SCAN's lowest structures, scaled to their own volume of W: PBEsol (390 eV, lengths × 0.9952) and RPBE (390 eV, lengths × 1.0091). Neighbours are an element's atoms up to 1.25 times as far as its nearest. A segregation energy is a form's energy less that of the guest's lowest form in the perfect crystal, so a negative one means that the boundary binds it. Whether the guest would dissolve or precipitate isn't tested.", "known_errors": "In our tests on 14 cases in metals, twice the area moved the lowest segregation energy by 0.04 eV on average (6% of the mean size, and at most 0.20 eV), and the change in the work of separation by 0.05 eV on average (5% of the mean size, and at most 0.39 eV). Harder searches on other potentials found a form over 0.05 eV lower, in the bulk or at the boundary, in none of 40 random cases, and on the faces in 1 of 40.", "lab_check": "This sort missed its lab check, of segregation energies in metals. Differences between guests' enthalpies in one metal were off by 0.43 eV, or 139% of their measured size. The median of three of our higher-energy boundaries stood for a polycrystal. Ours is the lowest site's energy at 0 K, while a measurement is made hot, and averages over many sites.", "clean_boundary": {"method": "r²SCAN", "crystal": "bcc", "sigma": 5, "disorientation_deg": 36.87, "energy_J_m2": 2.856, "excess_volume_A": 0.3, "work_of_separation_J_m2": 5.21, "roomiest_hole_radius_A": 2.09, "roomiest_hole_radius_in_the_bulk_A": 1.77, "repeat_in_coincidence_cells": 4, "found_by": "A search of 7,752 trials on interatomic potentials, ranked by the learned PET-MAD, varied the grains' slide, the boundary's number of atoms and its repeat, at the crystal's composition. r²SCAN relaxed the lowest candidates, and this is the lowest of those that ended soundly, or the simplest that ties with it. Another form lies within 3% of its energy."}, "in_the_perfect_crystal": [{"form": "in place of W", "r²SCAN": {"site_without_the_guest": {"neighbours": "14 W at a mean 2.92 Å", "Voronoi_volume_A3": 15.9}, "guest_off_that_site_A": 0.56, "guest_to_neighbours_A": {"W": [2.47, 2.47, 2.47, 2.47, 2.69]}, "guest_Voronoi_volume_A3": 15.8, "largest_move_of_the_host_A": 0.08, "guest_Bader_charge_e": -0.8}}], "at_the_boundary": [{"form": "in place of W, on the plane", "such_places_per_nm2": 2.23, "r²SCAN": {"site_without_the_guest": {"neighbours": "9 W at a mean 2.74 Å", "Voronoi_volume_A3": 16.1}, "guest_off_that_site_A": 1.1, "guest_to_neighbours_A": {"W": [2.44, 2.45, 2.49, 2.52, 2.59, 2.61]}, "guest_Voronoi_volume_A3": 16.3, "largest_move_of_the_host_A": 0.93, "guest_Bader_charge_e": -0.88, "segregation_energy_eV": -3.38}}, {"form": "in place of W, on the plane", "such_places_per_nm2": 2.23, "r²SCAN": {"site_without_the_guest": {"neighbours": "9 W at a mean 2.77 Å", "Voronoi_volume_A3": 16.8}, "guest_off_that_site_A": 0.87, "guest_to_neighbours_A": {"W": [2.44, 2.45, 2.5, 2.52, 2.6, 2.61]}, "guest_Voronoi_volume_A3": 16.4, "largest_move_of_the_host_A": 0.56, "guest_Bader_charge_e": -0.87, "segregation_energy_eV": -3.35}}, {"form": "in place of W, on the plane", "such_places_per_nm2": 1.11, "r²SCAN": {"site_without_the_guest": {"neighbours": "8 W at a mean 2.71 Å", "Voronoi_volume_A3": 16.7}, "guest_off_that_site_A": 0.42, "guest_to_neighbours_A": {"W": [2.44, 2.45, 2.51, 2.52, 2.58, 2.6]}, "guest_Voronoi_volume_A3": 16.2, "largest_move_of_the_host_A": 0.15, "guest_Bader_charge_e": -0.84, "segregation_energy_eV": -2.88}}, {"form": "interstitial, 0.5 Å from the plane", "such_places_per_nm2": 2.23, "r²SCAN": {"nearest_site_of_the_clean_cell_A": 1.92, "guest_to_neighbours_A": {"W": [2.31, 2.32, 2.4, 2.4, 2.41]}, "guest_Voronoi_volume_A3": 14.8, "largest_move_of_the_host_A": 0.45, "guest_Bader_charge_e": -0.96, "segregation_energy_eV": -2.64}}, {"form": "interstitial, 0.5 Å from the plane", "such_places_per_nm2": 2.23, "r²SCAN": {"nearest_site_of_the_clean_cell_A": 1.91, "guest_to_neighbours_A": {"W": [2.31, 2.32, 2.4, 2.41, 2.41]}, "guest_Voronoi_volume_A3": 14.8, "largest_move_of_the_host_A": 0.68, "guest_Bader_charge_e": -0.96, "segregation_energy_eV": -2.61}}, {"form": "interstitial, on the plane", "such_places_per_nm2": 2.23, "r²SCAN": {"nearest_site_of_the_clean_cell_A": 1.79, "guest_to_neighbours_A": {"W": [2.27, 2.33, 2.33, 2.47, 2.48, 2.82]}, "guest_Voronoi_volume_A3": 14.9, "largest_move_of_the_host_A": 0.55, "guest_Bader_charge_e": -0.99, "segregation_energy_eV": -2.1}}, {"form": "in place of W, 0.8 Å from the plane (the roomiest site)", "such_places_per_nm2": 2.23, "r²SCAN": {"site_without_the_guest": {"neighbours": "15 W at a mean 3.09 Å", "Voronoi_volume_A3": 18.7}, "guest_off_that_site_A": 1.15, "guest_to_neighbours_A": {"W": [2.45, 2.52, 2.56, 2.64, 2.73]}, "guest_Voronoi_volume_A3": 19.5, "largest_move_of_the_host_A": 0.3, "guest_Bader_charge_e": -0.75, "segregation_energy_eV": -1.96}}, {"form": "in place of W, 2.1 Å from the plane (the tightest site)", "such_places_per_nm2": 2.23, "r²SCAN": {"site_without_the_guest": {"neighbours": "13 W at a mean 2.87 Å", "Voronoi_volume_A3": 15.5}, "guest_off_that_site_A": 0.88, "guest_to_neighbours_A": {"W": [2.43, 2.45, 2.51, 2.55, 2.58, 2.83, 2.88]}, "guest_Voronoi_volume_A3": 16.2, "largest_move_of_the_host_A": 0.36, "guest_Bader_charge_e": -0.84, "segregation_energy_eV": -1.47}}], "lowest_form": {"segregation_energy_eV": {"r²SCAN": -3.38, "PBEsol": -2.93, "RPBE": -2.92}, "agreement": "The methods agree on the sign. In r²SCAN, PBEsol and RPBE the boundary binds the guest. They span 0.46 eV, or 14% of the largest."}, "cohesion": {"method": "The cell is parted at the weakest cut that was found for the clean boundary (others may be as weak) by 13 Å of vacuum, with a dipole correction, and relaxed. The change in the work of separation is the guest's energy on the faces less that in its lowest form at the boundary (Rice and Wang's measure), so a positive one strengthens it and a negative one embrittles it. This is ideal brittle parting, with no plasticity, and it matters only as far as the guest gathers there. r²SCAN relaxed 8 of the potential's forms on the faces.", "lab_check": "This sort passed its lab check, of the sign of a guest's effect on cohesion in metals. Most of those measurements are loose, and the size of the change is unchecked.", "doubts": ["Some of these results are doubtful; see the notes after them."], "with_the_guest_in_its_lowest_form_on_or_just_under_either_face": {"form": "1.7 Å beyond the outermost plane of a face, with one W site left empty 2.6 Å away", "r²SCAN": {"site_without_the_guest": {"neighbours": "7 W at a mean 2.81 Å"}, "guest_off_that_site_A": 2.64, "guest_to_neighbours_A": {"W": [2.45, 2.51]}, "largest_move_of_the_host_A": 0.17, "guest_Bader_charge_e": -0.63, "change_in_work_function_eV": 0.17, "segregation_energy_eV": -8.07}, "change_in_work_of_separation_eV_per_guest": {"r²SCAN": -4.69, "PBEsol": -4.28, "RPBE": -4.68}, "at_this_coverage": {"r²SCAN": {"J_m2": -0.84, "percent_of_the_clean_work": -16.1}}, "agreement": "The methods agree on the sign. In r²SCAN, PBEsol and RPBE it lowers the work of separation of the boundary. They span 0.41 eV, or 9% of the largest."}, "with_the_guest_left_where_that_cut_finds_it": {"form": "1.5 Å beyond the outermost plane of a face, with one W site left empty 2.6 Å away", "r²SCAN": {"site_without_the_guest": {"neighbours": "5 W at a mean 2.66 Å"}, "guest_off_that_site_A": 2.61, "guest_to_neighbours_A": {"W": [2.28]}, "largest_move_of_the_host_A": 0.16, "guest_Bader_charge_e": -0.59, "change_in_work_function_eV": 0.47, "segregation_energy_eV": -7.8}, "change_in_work_of_separation_eV_per_guest": {"r²SCAN": -4.42, "PBEsol": -3.93, "RPBE": -4.48}, "at_this_coverage": {"r²SCAN": {"J_m2": -0.79, "percent_of_the_clean_work": -15.1}}, "agreement": "The methods agree on the sign. In r²SCAN, PBEsol and RPBE it lowers the work of this parting, which isn't the easiest. They span 0.55 eV, or 12% of the largest."}, "notes_on_the_results": {"doubts": ["Relaxed again without the guest, the host of the form that the cut leaves ends in another form, 0.19 eV below the clean parted cell in r²SCAN. The guest's energies there count from that host. If it takes that form only once the guest has gone, they're too high by as much."]}}, "structure": {"about": "The lowest form at the boundary, relaxed in r²SCAN, in Å, from the guest outwards. The boundary is normal to z.", "cell": [[12.676, 0.0, 0.0], [0.0, 7.086, 0.0], [0.0, 0.0, 26.468]], "atoms": "Cl 0.00 0.00 0.00; W 0.88 1.66 -1.57; W -0.90 1.66 1.55; W -2.28 -0.94 -0.31; W 2.32 -0.92 0.33; W 0.68 -0.46 2.46; W -0.70 -0.47 -2.47; W 2.34 1.69 1.60; W -2.36 1.68 -1.60; W 2.55 -0.51 -2.33; W -2.57 -0.50 2.33; W 0.76 -3.31 1.06; W -0.77 -3.32 -1.07; W 2.39 -3.20 -1.05; W -0.88 -2.60 3.11; W 0.85 -2.60 -3.12; W -2.43 -3.21 1.05; W 0.71 2.36 3.77; W -0.72 2.35 -3.78; W 4.01 1.58 -1.45; W -0.88 0.24 4.47; W 0.86 0.23 -4.49; W -4.04 1.60 1.47; W -3.87 -0.45 -2.45; W 3.86 -0.44 2.46; W 2.30 -2.58 3.13; W -2.31 -2.59 -3.13; W 2.45 2.32 -3.74; W -4.98 -0.80 -0.08; W -2.48 2.33 3.74; W 2.29 0.25 4.50; W -2.30 0.24 -4.50; W 5.02 -0.79 0.11; W 3.91 -3.25 1.06; W -3.92 -3.26 -1.06; W 0.71 -1.89 5.21; W -0.73 -1.90 -5.24; W 4.04 -2.62 -3.10; W -4.07 -2.61 3.11; W -3.89 2.34 -3.76; W 3.88 2.35 3.78; W 5.50 1.63 1.51; W -5.53 1.62 -1.48; W 4.02 0.23 -4.47; W -4.05 0.23 4.48; W 2.44 -1.90 -5.21; W -2.47 -1.90 5.20; W 5.67 -0.47 -2.38; W -5.69 -0.46 2.41; W 5.60 -3.22 -1.05; W -5.62 -3.22 1.06; W -0.88 3.06 5.89; W 0.85 3.05 -5.90; W 0.72 0.94 6.60; W -0.73 0.94 -6.64; W -3.89 -1.90 -5.22; W 3.88 -1.89 5.24; W 5.45 -2.59 3.12; W -5.47 -2.60 -3.11; W 2.30 3.06 5.90; W -2.32 3.06 -5.91; W -5.48 0.24 -4.49; W 5.47 0.24 4.51; W 2.42 0.93 -6.61; W -2.46 0.94 6.60; W 5.61 2.33 -3.74; W -5.63 2.34 3.76; W -0.87 -1.18 7.32; W 0.84 -1.18 -7.35; W -3.90 0.94 -6.62; W 4.01 3.05 -5.88; W 3.90 0.95 6.63; W -4.05 3.06 5.90; W 2.31 -1.17 7.34; W -2.32 -1.18 -7.34; W 5.61 -1.90 -5.20; W -5.63 -1.89 5.23; W 4.00 -1.18 -7.33; W -4.03 -1.18 7.34; W -5.49 3.05 -5.88; W 5.47 3.06 5.91; W 0.73 -3.31 7.98; W 5.59 0.93 -6.59; W -0.74 -3.31 -8.04; W -5.62 0.94 6.64; W -0.86 1.63 8.71; W 0.83 1.64 -8.77; W -2.45 -3.31 8.00; W 2.42 -3.31 -8.01; W 2.33 1.64 8.73; W -2.32 1.64 -8.75; W -5.50 -1.18 -7.32; W 5.48 -1.18 7.36; W 0.74 -0.47 9.45; W -3.92 -3.31 -8.00; W 3.90 -3.31 8.03; W -0.75 -0.44 -9.52; W 3.99 1.63 -8.72; W -4.03 1.64 8.75; W -2.44 -0.46 9.47; W 2.41 -0.46 -9.48; W -3.92 -0.47 -9.47; W 3.91 -0.45 9.49; W 5.59 -3.31 -7.98; W -5.61 -3.31 8.04; W -5.51 1.63 -8.70; W -0.83 -2.62 10.10; W 5.49 1.65 8.77; W 0.83 -2.60 -10.13; W 2.31 -2.60 10.12; W -2.36 -2.60 -10.12; W 5.58 -0.47 -9.45; W 0.75 2.32 10.72; W -5.60 -0.44 9.53; W 4.00 -2.61 -10.11; W -4.00 -2.60 10.13; W -0.77 2.38 -10.93; W -2.41 2.34 10.75; W 2.45 2.35 -10.83; W -3.95 2.34 -10.75; W -0.84 0.21 11.67; W 3.87 2.35 10.84; W -5.53 -2.62 -10.10; W 5.49 -2.60 10.14; W 0.78 0.32 -11.80; W 2.37 0.24 11.72; W -2.33 0.28 -11.77; W 5.57 2.32 -10.71; W 0.76 -1.94 12.17; W 3.95 0.24 -11.71; W -0.80 -2.01 -12.20; W -4.03 0.28 11.77; W -5.59 2.38 10.94; W -2.38 -1.98 12.18; W 2.41 -1.97 -12.18; W -5.51 0.21 -11.67; W 3.91 -1.97 12.18; W -3.98 -1.98 -12.17; W 5.53 0.32 11.81; W -0.68 2.69 12.92; W 1.90 2.69 13.09; W 5.56 -1.94 -12.17; W -5.55 -2.01 12.20; W -3.18 2.58 -13.23; W 4.42 2.69 -13.09; W -5.68 2.69 -12.91"}, "run_times": ["relaxations with the learned potential PET-MAD, which propose the guest's sites, 3 runs (128 to 146 atoms): 73 to 479 s each on 16 vCPUs (AMD EPYC).", "r²SCAN relaxation, 30 runs (128 to 147 atoms): 110 to 1,489 s each on 8 vCPUs (AMD EPYC, Intel Xeon).", "r²SCAN single point, with a search for lower electronic states, in the DFT code, 11 runs (128 to 147 atoms): 365 to 1,489 s each on 16 vCPUs (AMD EPYC, Intel Xeon).", "PBEsol stresses of the perfect crystal, for its lattice, in the DFT code (1 atoms): 4 s on 16 vCPUs (AMD EPYC).", "PBEsol single point, with a search for lower electronic states, in the DFT code, 2 runs (128 atoms): 164 to 244 s each on 16 vCPUs (Intel Xeon).", "RPBE stresses of the perfect crystal, for its lattice, in the DFT code (1 atoms): 5 s on 16 vCPUs (AMD EPYC).", "RPBE single point, with a search for lower electronic states, in the DFT code, 2 runs (128 atoms): 200 to 275 s each on 16 vCPUs (Intel Xeon).", "PBEsol single point, with a search for lower electronic states, in the DFT code, 6 runs (146 atoms): 22 to 50 s each on one H100.", "RPBE single point, with a search for lower electronic states, in the DFT code, 6 runs (146 atoms): 20 to 37 s each on one H100.", "r²SCAN single point, with a search for lower electronic states, in the DFT code, 5 runs (146 to 147 atoms): 61 to 108 s each on one H100."]}